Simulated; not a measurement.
{"material": "Pnma YScO₃(110) on Pmc2₁ AlGaN₂(100) [wurtzite (11-20)]", "family": "junctions of semiconductors and insulators", "design": {"substrate": "AlGaN2", "film": "YScO3", "fit": 1}, "method": "One abrupt interface between two stoichiometric slabs in vacuum, at 0 K, with the film strained to the substrate. Indices are on the axes of each space group's standard setting. Each crystal was relaxed beforehand in r²SCAN+rVV10 in VASP. The learned potential PET-MAD ranked its faces and endings, and with D3 chose the arrangement, and but for magnetic metals and some other magnets set the film's thinning and inner displacements and each slab's far face, which DFT holds as they are. r²SCAN+rVV10 in our DFT code (PAW, 480 eV, dipole correction) relaxed up to 6 Å on each side of the interface, and the same atoms of each slab alone, for up to three pairs of endings. The values are those of the pair with the highest work of separation less the cost of its two cuts, which is the potential's less what the bare slabs gain in DFT. Band edges are those of the unstrained bulk crystals in HSE06, plus any spin–orbit shift from r²SCAN in VASP, lined up by the atoms' potentials in each slab's middle, and followed to the interface along any field there.", "check_against_measurements": {"summary": "The valence offsets were compared with published measurements on 103 pairs, whatever face was measured, and the conduction offsets on 40, many of them derived from measured gaps. They were 0.91 and 0.93 eV off (root mean square). Half of the valence offsets were within 0.38 eV, but 19 missed by over 1 eV, and the worst by 3.9 eV. Sorted afterwards, those with a face that is said to be made neutral by a partly filled plane, or with a warning of a field, did no better than predicting no change, and those with a gap of over 6 eV were about 1.2 eV off. The work and the dipole are unchecked. About a fifth of the library was added after this comparison: most of its magnets, ordered alloys and semimetals, every crystal of over 24 atoms, and those with Pr, Nd or a noble gas.", "properties": {"valence offset": {"bar": "missed, with a mean error in a change of 0.92 eV, against a bar of 0.35 and 1.76 for predicting no change", "least_change_taken_as_resolved": "0.95 eV"}, "conduction offset": {"bar": "missed, with a mean error in a change of 0.70 eV, against a bar of 0.35 and 1.42 for predicting no change", "least_change_taken_as_resolved": "0.95 eV"}}}, "warnings": ["Under this face, AlGaN₂'s ordered cell has planes with unlike shares of Ga and Al, where a random alloy's are alike. So its bare levels and the values belong to this ordering and ending, and needn't be the alloy's.", "AlGaN₂ is a small ordered cell, which stands for a crystal whose mixed atoms are usually disordered. Its gap and band edges may differ from a random one's by a few tenths of an eV.", "Nothing tests how far the two crystals would react in time, or whether this interface could be grown. Other faces, endings or oxygen contents can give very different values."], "caution": "Some of these results are doubtful; see the notes after them.", "substrate": {"formula": "AlGaN2", "space_group": "Pmc2_1", "lattice_lengths_A": [3.141, 5.435, 5.088], "face": "(100)", "cells_in_the_ending": 1, "outer_planes_before_relaxing": "Al₂N₂, Ga₂N₂ at 1.6 Å", "on_the_relaxed_bare_face": "each element's outermost atom lies at a depth of 0.0 Å for N, 0.2 Å for Al and 1.5 Å for Ga", "hse06_gap_eV": 4.39, "r2scan_rvv10_gap_without_spin_orbit_coupling_eV": 3.55, "spin_orbit_coupling_included": true, "bare_ionisation_energy_eV": 6.69, "bare_electron_affinity_eV": 2.3}, "film": {"formula": "YScO3", "space_group": "Pnma", "lattice_lengths_A": [5.715, 7.888, 5.417], "face": "(110)", "cells_in_the_ending": 1, "outer_planes_before_relaxing": "Y, O₂ at 0.5 Å, O at 0.9 Å, Sc₂ at 1.5 Å (the cut goes through a plane of YO₃, and leaves it partly filled, with O₂)", "on_the_relaxed_bare_face": "each element's outermost atom lies at a depth of 0.0 Å for Y, 0.1 Å for O and 1.2 Å for Sc", "note": "The lattice lengths are the unstrained crystal's, and the bare levels the strained film's.", "hse06_gap_eV": 6.3, "r2scan_rvv10_gap_without_spin_orbit_coupling_eV": 5.03, "spin_orbit_coupling_included": true, "bare_ionisation_energy_eV": 5.93, "bare_electron_affinity_eV": -0.37}, "fit": "1 cell of YScO₃(110) on 2 of AlGaN₂(100), with [001] along [010], in 55.3 Å² and 176 atoms; the film is strained by +4.5% and +0.3% in the plane and −1.2% along its normal", "values": {"valence_offset_eV": -1.21, "conduction_offset_eV": 0.7, "work_of_separation_J_per_m2": 2.66, "shortest_distance_across_A": 1.77, "interface_dipole_eV": -1.96, "alignment": "straddling (type I), with the lower conduction edge in AlGaN₂ and the higher valence edge in AlGaN₂"}, "standard_errors": {}, "definitions": {"valence_offset_eV": "The film's valence edge less the substrate's.", "conduction_offset_eV": "The film's conduction edge less the substrate's.", "work_of_separation_J_per_m2": "The energy to part the interface into two relaxed slabs, with the film still strained.", "shortest_distance_across_A": "The shortest distance between an atom of the substrate and one of the film.", "interface_dipole_eV": "How far joining raises the film's levels against the substrate's, from where a common vacuum level puts them."}, "search": ["the learned potential PET-MAD, with D3's dispersion, relaxed 64 placings of 4 pairs of endings, and has a work of separation of 2.75 J/m² for this one", "AlGaN₂ ends, before relaxing and in one cell of its face, in Al₂N₂, Ga₂N₂ at 1.6 Å", "YScO₃ ends, before relaxing and in one cell of its face, in Y, O₂ at 0.5 Å, O at 0.9 Å, Sc₂ at 1.5 Å (the cut goes through a plane of YO₃, and leaves it partly filled, with O₂)", "AlGaN₂'s indices are on its ordered cell's axes, and its (100) is the (11-20) face of its parent wurtzite"], "other_endings": ["in the same DFT with YScO₃ ending in O₂, YO at 0.7 Å, Sc₂ at 1.4 Å, YO at 2.1 Å (the cut goes through a plane of YO₃, and leaves it partly filled, with O₂), which ranks 0.13 J/m² behind: valence offset −1.93 eV, conduction offset −0.02 eV, dipole −1.02 eV and work of separation 2.61 J/m², with a bare ionisation energy of 7.60 eV for YScO₃ and O–Al nearest across (its joined cell's furthest atom, of O, moved 0.91 Å)", "in the same DFT with AlGaN₂ ending in Ga₂N₂, Al₂N₂ at 1.6 Å, which ranks 0.52 J/m² behind: valence offset −0.88 eV, conduction offset +1.03 eV, dipole −1.92 eV and work of separation 2.14 J/m², with a bare ionisation energy of 6.97 eV for AlGaN₂ and O–Ga nearest across (its joined cell's furthest atom, of O, moved 1.47 Å; less sure, for a rearranged joined cell)"], "bonding": "shortest distance across 1.77 Å (O–Al, the film's atom first); contacts within 1.17 times their covalent radii and 0.7 Å of both atoms' shortest: O–Al 5.4 per nm² at 1.77–1.82 Å, Y–N 1.8 per nm² at 2.20 Å, Sc–N 3.6 per nm² at 2.21–2.26 Å", "structure": {"cell_A": [[0.0, 5.435, 0.0], [-10.175, 0.0, 0.0], [0.0, 0.0, 50.4]], "symbols": "Ga Ga N N Al Al N N Ga Ga N N Al Al N N Ga Ga N N Al Al N N Ga Ga N N Al Al N N Ga Ga N N Al Al N N Ga Ga N N Al Al N N Ga Ga N N Al Al N N Ga Ga N N Al Al N N Ga Ga N N Al Al N N Ga Ga N N Al Al N N Ga Ga N N Al Al N N Ga Ga N N Al Al N N Y O O O Sc Sc O Y O O O O Y O Sc Sc O Y O O O O Y O Sc Sc O Y O O O O Y O Sc Sc O Y O O O O Y O Sc Sc O Y O O O O Y O Sc Sc O Y O O O O Y O Sc Sc O Y O O O O Y O Sc Sc O O O Y", "substrate_atoms": 96, "positions_from_the_learned_potential_A": [[-0.12, 4.7, 7.13], [-2.66, 0.74, 7.13], [-1.93, 4.48, 6.95], [-4.47, 0.95, 6.95], [-2.54, 3.6, 8.46], [-10.17, 1.84, 8.46], [-4.43, 3.59, 8.48], [-1.88, 1.85, 8.48], [-0.0, 4.53, 10.08], [-2.55, 0.91, 10.08], [-1.97, 4.48, 10.06], [-4.51, 0.95, 10.06], [-2.55, 3.62, 11.64], [-0.0, 1.82, 11.64], [-4.44, 3.58, 11.63], [-1.89, 1.85, 11.63], [-0.0, 4.52, 13.2], [-2.55, 0.92, 13.2], [-1.96, 4.49, 13.2], [-4.51, 0.94, 13.2], [-2.54, 3.62, 14.77], [-0.0, 1.82, 14.77], [-4.43, 3.58, 14.77], [-1.89, 1.85, 14.77], [-0.0, 4.52, 16.34], [-2.55, 0.92, 16.34], [-1.96, 4.49, 16.34], [-4.51, 0.94, 16.34], [-2.54, 3.62, 17.92], [-0.0, 1.82, 17.92], [-4.43, 3.58, 17.92], [-1.89, 1.85, 17.92], [-10.16, 4.51, 19.51], [-2.54, 0.92, 19.49], [-1.95, 4.5, 19.48], [-4.49, 0.94, 19.46], [-2.54, 3.62, 21.01], [-0.0, 1.8, 21.09], [-4.43, 3.59, 21.06], [-1.89, 1.85, 21.09], [-10.13, 4.46, 22.73], [-2.53, 0.9, 22.67], [-1.91, 4.5, 22.6], [-4.47, 0.93, 22.56], [-2.64, 3.46, 23.87], [-0.03, 1.73, 24.3], [-4.39, 3.57, 24.2], [-1.93, 1.84, 24.34], [-5.21, 4.7, 7.13], [-7.75, 0.74, 7.13], [-7.02, 4.48, 6.95], [-9.56, 0.95, 6.95], [-7.63, 3.6, 8.46], [-5.08, 1.84, 8.46], [-9.52, 3.59, 8.48], [-6.97, 1.85, 8.48], [-5.09, 4.53, 10.08], [-7.63, 0.91, 10.08], [-7.05, 4.48, 10.06], [-9.6, 0.95, 10.06], [-7.63, 3.62, 11.64], [-5.09, 1.82, 11.64], [-9.53, 3.58, 11.63], [-6.98, 1.85, 11.63], [-5.09, 4.52, 13.2], [-7.63, 0.92, 13.2], [-7.05, 4.49, 13.2], [-9.6, 0.94, 13.2], [-7.63, 3.62, 14.77], [-5.09, 1.82, 14.77], [-9.52, 3.58, 14.77], [-6.98, 1.85, 14.77], [-5.09, 4.52, 16.34], [-7.63, 0.92, 16.34], [-7.05, 4.49, 16.34], [-9.6, 0.94, 16.34], [-7.63, 3.62, 17.92], [-5.09, 1.82, 17.92], [-9.52, 3.58, 17.92], [-6.98, 1.85, 17.92], [-5.09, 4.53, 19.48], [-7.64, 0.91, 19.46], [-7.05, 4.5, 19.47], [-9.6, 0.94, 19.5], [-7.63, 3.62, 21.02], [-5.08, 1.82, 21.01], [-9.52, 3.57, 21.09], [-6.98, 1.86, 21.0], [-5.09, 4.54, 22.67], [-7.68, 0.93, 22.55], [-7.05, 4.55, 22.56], [-9.63, 0.9, 22.68], [-7.65, 3.62, 24.05], [-5.13, 1.89, 24.0], [-9.52, 3.48, 24.3], [-6.97, 1.94, 23.98], [-8.77, 4.04, 43.45], [-0.6, 4.96, 43.36], [-8.99, 1.97, 43.25], [-6.64, 3.39, 42.94], [-7.17, 1.57, 42.27], [-2.04, 4.17, 42.28], [-8.38, 5.24, 41.71], [-0.14, 1.15, 41.62], [-5.43, 0.76, 41.51], [-3.62, 3.27, 41.29], [-2.26, 0.34, 41.19], [-0.64, 3.33, 41.08], [-5.74, 4.11, 41.04], [-7.85, 2.45, 40.62], [-8.93, 4.13, 40.01], [-3.86, 1.46, 40.3], [-10.14, 0.28, 39.55], [-2.06, 4.25, 39.26], [-7.07, 4.81, 39.23], [-5.34, 2.47, 39.09], [-4.09, 5.24, 38.94], [-2.36, 2.11, 38.75], [-7.37, 1.52, 38.67], [-9.48, 3.03, 38.39], [-0.47, 1.4, 37.87], [-5.56, 4.12, 37.87], [-1.64, 5.18, 37.31], [-3.69, 1.29, 37.02], [-8.78, 0.69, 36.99], [-7.07, 3.08, 36.79], [-5.79, 0.36, 36.65], [-4.1, 3.41, 36.46], [-9.16, 4.0, 36.43], [-1.08, 2.46, 36.15], [-2.22, 4.12, 35.58], [-7.31, 1.4, 35.58], [-3.37, 0.35, 35.02], [-5.45, 4.24, 34.74], [-0.34, 4.82, 34.71], [-8.83, 2.44, 34.51], [-7.55, 5.16, 34.37], [-5.84, 2.11, 34.17], [-0.76, 1.52, 34.15], [-2.8, 3.06, 33.86], [-3.97, 1.4, 33.3], [-9.06, 4.12, 33.3], [-5.14, 5.18, 32.74], [-7.19, 1.29, 32.45], [-2.1, 0.69, 32.42], [-0.39, 3.08, 32.22], [-9.29, 0.36, 32.08], [-7.6, 3.41, 31.89], [-2.49, 4.0, 31.86], [-4.58, 2.46, 31.58], [-5.72, 4.12, 31.01], [-0.64, 1.4, 31.01], [-6.98, 0.26, 30.52], [-8.96, 4.29, 30.17], [-3.83, 4.85, 30.06], [-2.11, 2.54, 29.95], [-0.8, 5.19, 29.77], [-9.32, 2.14, 29.71], [-4.13, 1.55, 29.49], [-6.12, 3.02, 29.32], [-7.44, 1.47, 28.97], [-2.25, 4.16, 28.59], [-8.63, 5.31, 28.11], [-0.24, 1.32, 27.89], [-5.87, 0.61, 27.94], [-3.78, 3.06, 27.61], [-2.4, 0.56, 27.6], [-0.8, 3.38, 27.27], [-5.78, 3.98, 27.36], [-8.03, 2.61, 27.31], [-9.27, 4.1, 26.4], [-3.17, 1.7, 26.2], [-9.64, 0.77, 25.75], [-7.21, 4.38, 25.61], [-4.89, 1.09, 25.56], [-7.23, 1.07, 25.98]], "relaxed_positions_A": [[-0.12, 4.7, 7.13], [-2.66, 0.74, 7.13], [-1.93, 4.48, 6.95], [-4.47, 0.95, 6.95], [-2.54, 3.6, 8.46], [-10.17, 1.84, 8.46], [-4.43, 3.59, 8.48], [-1.88, 1.85, 8.48], [-0.0, 4.53, 10.08], [-2.55, 0.91, 10.08], [-1.97, 4.48, 10.06], [-4.51, 0.95, 10.06], [-2.55, 3.62, 11.64], [-0.0, 1.82, 11.64], [-4.44, 3.58, 11.63], [-1.89, 1.85, 11.63], [-0.0, 4.52, 13.2], [-2.55, 0.92, 13.2], [-1.96, 4.49, 13.2], [-4.51, 0.94, 13.2], [-2.54, 3.62, 14.77], [-0.0, 1.82, 14.77], [-4.43, 3.58, 14.77], [-1.89, 1.85, 14.77], [-0.0, 4.52, 16.34], [-2.55, 0.92, 16.34], [-1.96, 4.49, 16.34], [-4.51, 0.94, 16.34], [-2.54, 3.62, 17.92], [-0.0, 1.82, 17.92], [-4.43, 3.58, 17.92], [-1.89, 1.85, 17.92], [-10.16, 4.51, 19.51], [-2.54, 0.92, 19.5], [-1.95, 4.5, 19.48], [-4.49, 0.94, 19.47], [-2.54, 3.62, 21.02], [-0.0, 1.79, 21.1], [-4.43, 3.59, 21.06], [-1.89, 1.85, 21.09], [-10.12, 4.46, 22.73], [-2.53, 0.9, 22.68], [-1.9, 4.5, 22.6], [-4.47, 0.93, 22.56], [-2.62, 3.46, 23.89], [-0.03, 1.72, 24.32], [-4.36, 3.57, 24.18], [-1.93, 1.83, 24.35], [-5.21, 4.7, 7.13], [-7.75, 0.74, 7.13], [-7.02, 4.48, 6.95], [-9.56, 0.95, 6.95], [-7.63, 3.6, 8.46], [-5.08, 1.84, 8.46], [-9.52, 3.59, 8.48], [-6.97, 1.85, 8.48], [-5.09, 4.53, 10.08], [-7.63, 0.91, 10.08], [-7.05, 4.48, 10.06], [-9.6, 0.95, 10.06], [-7.63, 3.62, 11.64], [-5.09, 1.82, 11.64], [-9.53, 3.58, 11.63], [-6.98, 1.85, 11.63], [-5.09, 4.52, 13.2], [-7.63, 0.92, 13.2], [-7.05, 4.49, 13.2], [-9.6, 0.94, 13.2], [-7.63, 3.62, 14.77], [-5.09, 1.82, 14.77], [-9.52, 3.58, 14.77], [-6.98, 1.85, 14.77], [-5.09, 4.52, 16.34], [-7.63, 0.92, 16.34], [-7.05, 4.49, 16.34], [-9.6, 0.94, 16.34], [-7.63, 3.62, 17.92], [-5.09, 1.82, 17.92], [-9.52, 3.58, 17.92], [-6.98, 1.85, 17.92], [-5.09, 4.53, 19.49], [-7.64, 0.91, 19.47], [-7.05, 4.5, 19.47], [-9.6, 0.94, 19.5], [-7.62, 3.62, 21.03], [-5.08, 1.82, 21.02], [-9.51, 3.56, 21.09], [-6.98, 1.86, 21.0], [-5.08, 4.54, 22.68], [-7.67, 0.93, 22.57], [-7.05, 4.54, 22.57], [-9.63, 0.9, 22.68], [-7.65, 3.62, 24.07], [-5.12, 1.9, 24.02], [-9.51, 3.48, 24.31], [-6.96, 1.94, 24.0], [-8.78, 4.04, 43.48], [-0.6, 4.96, 43.39], [-8.99, 1.97, 43.28], [-6.64, 3.39, 42.97], [-7.18, 1.57, 42.29], [-2.04, 4.16, 42.31], [-8.39, 5.23, 41.74], [-0.14, 1.15, 41.65], [-5.44, 0.76, 41.54], [-3.63, 3.27, 41.32], [-2.27, 0.33, 41.22], [-0.65, 3.32, 41.1], [-5.75, 4.1, 41.07], [-7.86, 2.44, 40.65], [-8.94, 4.12, 40.03], [-3.87, 1.46, 40.33], [-10.15, 0.27, 39.58], [-2.07, 4.24, 39.28], [-7.07, 4.81, 39.26], [-5.34, 2.47, 39.12], [-4.09, 5.23, 38.96], [-2.37, 2.11, 38.78], [-7.38, 1.51, 38.7], [-9.48, 3.03, 38.41], [-0.47, 1.39, 37.89], [-5.56, 4.12, 37.9], [-1.64, 5.17, 37.33], [-3.7, 1.29, 37.04], [-8.78, 0.69, 37.02], [-7.07, 3.07, 36.82], [-5.79, 0.36, 36.68], [-4.11, 3.41, 36.48], [-9.17, 3.99, 36.46], [-1.08, 2.45, 36.18], [-2.23, 4.12, 35.61], [-7.31, 1.4, 35.61], [-3.37, 0.34, 35.04], [-5.46, 4.23, 34.77], [-0.35, 4.82, 34.74], [-8.84, 2.44, 34.54], [-7.56, 5.16, 34.4], [-5.85, 2.1, 34.2], [-0.76, 1.51, 34.17], [-2.81, 3.05, 33.89], [-3.98, 1.39, 33.32], [-9.06, 4.12, 33.33], [-5.14, 5.17, 32.76], [-7.2, 1.29, 32.47], [-2.11, 0.69, 32.45], [-0.4, 3.07, 32.25], [-9.3, 0.36, 32.11], [-7.61, 3.41, 31.91], [-2.5, 3.99, 31.89], [-4.59, 2.45, 31.61], [-5.73, 4.12, 31.04], [-0.64, 1.4, 31.04], [-6.98, 0.26, 30.55], [-8.97, 4.29, 30.2], [-3.84, 4.85, 30.07], [-2.11, 2.53, 29.97], [-0.81, 5.19, 29.79], [-9.33, 2.13, 29.74], [-4.13, 1.55, 29.51], [-6.14, 3.01, 29.36], [-7.45, 1.46, 29.0], [-2.27, 4.16, 28.62], [-8.64, 5.3, 28.13], [-0.25, 1.33, 27.92], [-5.88, 0.61, 27.96], [-3.8, 3.06, 27.64], [-2.41, 0.57, 27.64], [-0.82, 3.37, 27.27], [-5.81, 3.97, 27.42], [-8.05, 2.6, 27.33], [-9.28, 4.1, 26.42], [-3.16, 1.72, 26.24], [-9.64, 0.77, 25.76], [-7.2, 4.38, 25.63], [-4.88, 1.11, 25.58], [-7.22, 1.07, 26.01]], "largest_force_eV_per_A": 0.068}, "notes_on_the_results": {"warnings": ["YScO₃'s bare levels, and so the dipole, are those of its partly filled plane, and may be far from a real surface's. So may the line-up, where the crystals hardly bond.", "The joined cell has rearranged, moving an atom of O in YScO₃ by 1.5 Å, and another search could end elsewhere."]}, "run_times": ["structure search with the learned potential PET-MAD and D3 (176 atoms): 459 s on 16 vCPUs (Intel Xeon).", "r²SCAN+rVV10 potentials and edges of a bulk crystal in our DFT code, 2 runs (8 to 20 atoms): 5 to 13 s each on 16 vCPUs (AMD EPYC).", "HSE06 band edges of a bulk crystal in our DFT code (8 atoms): 7 s on 16 vCPUs (AMD EPYC).", "HSE06 band edges of a bulk crystal in our DFT code (20 atoms): 14 s on 60 vCPUs (AMD EPYC).", "r²SCAN+rVV10 relaxation of a slab in our DFT code, 7 runs (80 to 176 atoms): 48 to 455 s each on 16 vCPUs (AMD EPYC).", "r²SCAN+rVV10 single point of a slab in our DFT code, 7 runs (80 to 176 atoms): 26 to 126 s each on 16 vCPUs (AMD EPYC, Intel Xeon)."]}